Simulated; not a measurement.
{"material": "Pnma Sb₂Se₃(101) on Fm-3m MgO(100)", "family": "junctions of semiconductors and insulators", "design": {"substrate": "MgO", "film": "Sb2Se3", "fit": 1}, "method": "One abrupt interface between two stoichiometric slabs in vacuum, at 0 K, with the film strained to the substrate. Indices are on the axes of each space group's standard setting. Each crystal was relaxed beforehand in r²SCAN+rVV10 in VASP. The learned potential PET-MAD ranked its faces and endings, and with D3 chose the arrangement, and but for magnetic metals and some other magnets set the film's thinning and inner displacements and each slab's far face, which DFT holds as they are. r²SCAN+rVV10 in our DFT code (PAW, 480 eV, dipole correction) relaxed up to 6 Å on each side of the interface, and the same atoms of each slab alone, for up to three pairs of endings. The values are those of the pair with the highest work of separation less the cost of its two cuts, which is the potential's less what the bare slabs gain in DFT. Band edges are those of the unstrained bulk crystals in HSE06, plus any spin–orbit shift from r²SCAN in VASP, lined up by the atoms' potentials in each slab's middle, and followed to the interface along any field there.", "check_against_measurements": {"summary": "The valence offsets were compared with published measurements on 103 pairs, whatever face was measured, and the conduction offsets on 40, many of them derived from measured gaps. They were 0.91 and 0.93 eV off (root mean square). Half of the valence offsets were within 0.38 eV, but 19 missed by over 1 eV, and the worst by 3.9 eV. Sorted afterwards, those with a face that is said to be made neutral by a partly filled plane, or with a warning of a field, did no better than predicting no change, and those with a gap of over 6 eV were about 1.2 eV off. The work and the dipole are unchecked. About a fifth of the library was added after this comparison: most of its magnets, ordered alloys and semimetals, every crystal of over 24 atoms, and those with Pr, Nd or a noble gas.", "properties": {"valence offset": {"bar": "missed, with a mean error in a change of 0.92 eV, against a bar of 0.35 and 1.76 for predicting no change", "least_change_taken_as_resolved": "0.95 eV"}, "conduction offset": {"bar": "missed, with a mean error in a change of 0.70 eV, against a bar of 0.35 and 1.42 for predicting no change", "least_change_taken_as_resolved": "0.95 eV"}}}, "known_limit": "Our DFT code often warns that a k-mesh, which is shifted off Γ, lacks the crystal's symmetry. For 107 bulk crystals with that warning, the HSE06 gaps were within 0.1 eV of VASP's. Its effect on the slabs is untested.", "warnings": ["Nothing tests how far the two crystals would react in time, or whether this interface could be grown. Other faces, endings or oxygen contents can give very different values."], "caution": "Some of these results are doubtful; see the notes after them.", "substrate": {"formula": "MgO", "space_group": "Fm-3m", "lattice_lengths_A": [4.185, 4.185, 4.185], "face": "(100)", "cells_in_the_ending": 1, "outer_planes_before_relaxing": "MgO, MgO at 2.1 Å", "on_the_relaxed_bare_face": "each element's outermost atom lies at a depth of 0.0 Å for O and 0.0 Å for Mg", "hse06_gap_eV": 6.69, "r2scan_rvv10_gap_without_spin_orbit_coupling_eV": 5.78, "spin_orbit_coupling_included": false, "bare_ionisation_energy_eV": 6.3, "bare_electron_affinity_eV": -0.39}, "film": {"formula": "Sb2Se3", "space_group": "Pnma", "lattice_lengths_A": [11.993, 3.991, 11.636], "face": "(101)", "cells_in_the_ending": 1, "outer_planes_before_relaxing": "Se, Se at 1.4 Å, Sb at 1.8 Å, SbSe at 2.2 Å", "on_the_relaxed_bare_face": "each element's outermost atom lies at a depth of 0.0 Å for Se and 1.6 Å for Sb", "note": "The lattice lengths are the unstrained crystal's, and the bare levels the strained film's.", "hse06_gap_eV": 1.34, "r2scan_rvv10_gap_without_spin_orbit_coupling_eV": 1.12, "spin_orbit_coupling_included": true, "bare_ionisation_energy_eV": 5.96, "bare_electron_affinity_eV": 4.62}, "fit": "1 cell of Sb₂Se₃(101) on 8 of MgO(100), with [010] along [001], in 70.0 Å² and 204 atoms; the film is strained by +4.8% and +0.2% in the plane and −1.9% along its normal", "values": {"valence_offset_eV": 0.41, "conduction_offset_eV": -4.95, "work_of_separation_J_per_m2": 0.27, "shortest_distance_across_A": 2.88, "interface_dipole_eV": 0.07, "alignment": "straddling (type I), with the lower conduction edge in Sb₂Se₃ and the higher valence edge in Sb₂Se₃"}, "standard_errors": {}, "definitions": {"valence_offset_eV": "The film's valence edge less the substrate's.", "conduction_offset_eV": "The film's conduction edge less the substrate's.", "work_of_separation_J_per_m2": "The energy to part the interface into two relaxed slabs, with the film still strained.", "shortest_distance_across_A": "The shortest distance between an atom of the substrate and one of the film.", "interface_dipole_eV": "How far joining raises the film's levels against the substrate's, from where a common vacuum level puts them."}, "search": ["the learned potential PET-MAD, with D3's dispersion, relaxed 32 placings, and has a work of separation of 0.56 J/m² for this one", "MgO ends, before relaxing and in one cell of its face, in MgO, MgO at 2.1 Å", "Sb₂Se₃ ends, before relaxing and in one cell of its face, in Se, Se at 1.4 Å, Sb at 1.8 Å, SbSe at 2.2 Å"], "other_endings": [], "bonding": "shortest distance across 2.88 Å (Se–Mg, the film's atom first); contacts within 1.17 times their covalent radii and 0.7 Å of both atoms' shortest: Se–Mg 2.9 per nm² at 2.88–3.00 Å", "structure": {"cell_A": [[2.959, 2.959, 0.0], [-11.836, 11.836, 0.0], [0.0, 0.0, 57.6]], "symbols": "Mg O Mg O Mg O Mg O Mg O Mg O Mg O Mg O Mg O Mg O Mg O Mg O Mg O Mg O Mg O Mg O Mg O Mg O Mg O Mg O Mg O Mg O Mg O Mg O Mg O Mg O Mg O Mg O Mg O Mg O Mg O Mg O Mg O Mg O Mg O Mg O Mg O Mg O Mg O Mg O Mg O Mg O Mg O Mg O Mg O Mg O Mg O Mg O Mg O Mg O Mg O Mg O Mg O Mg O Mg O Mg O Mg O Mg O Mg O Mg O Mg O Mg O Mg O Mg O Mg O Mg O Mg O Mg O Mg O Mg O Mg O Mg O Se Se Sb Se Sb Sb Se Sb Se Se Se Se Sb Se Sb Sb Se Sb Se Se Se Se Sb Se Sb Sb Se Sb Se Se Se Se Sb Se Sb Sb Se Sb Se Se Se Se Sb Se Sb Sb Se Sb Se Se Se Se Sb Se Sb Sb Se Sb Se Se", "substrate_atoms": 144, "positions_from_the_learned_potential_A": [[-5.92, 11.84, 6.95], [-7.4, 10.36, 6.93], [-7.4, 10.36, 9.04], [-5.92, 11.84, 9.05], [-5.92, 11.84, 11.13], [-7.4, 10.36, 11.15], [-7.4, 10.36, 13.23], [-8.88, 11.84, 13.23], [-8.88, 8.88, 15.32], [-7.4, 10.36, 15.32], [-7.4, 10.36, 17.41], [-5.92, 8.88, 17.41], [-8.87, 8.87, 19.52], [-7.4, 10.36, 19.48], [-7.39, 10.35, 21.59], [-8.88, 8.88, 21.56], [-5.92, 11.83, 23.68], [-7.43, 10.39, 23.6], [-8.88, 11.84, 6.95], [-7.4, 13.32, 6.93], [-7.4, 13.32, 9.04], [-8.88, 11.84, 9.05], [-8.88, 11.84, 11.13], [-7.4, 13.32, 11.15], [-10.36, 10.36, 13.23], [2.96, 2.96, 13.23], [-8.88, 11.84, 15.32], [-10.36, 10.36, 15.32], [-7.4, 13.32, 17.41], [-5.92, 11.84, 17.41], [-8.88, 11.84, 19.52], [-10.36, 10.36, 19.48], [-10.35, 10.35, 21.61], [-8.89, 11.85, 21.56], [-8.87, 11.83, 23.68], [-10.36, 10.36, 23.7], [-2.96, 8.88, 6.95], [-4.44, 7.4, 6.93], [-4.44, 7.4, 9.04], [-2.96, 8.88, 9.05], [-2.96, 8.88, 11.13], [-4.44, 7.4, 11.15], [-4.44, 7.4, 13.23], [-5.92, 8.88, 13.23], [-5.92, 5.92, 15.32], [-4.44, 7.4, 15.32], [-4.44, 7.4, 17.41], [-2.96, 5.92, 17.41], [-5.91, 5.92, 19.53], [-4.43, 7.39, 19.49], [-4.44, 7.4, 21.64], [-5.91, 5.92, 21.58], [-5.92, 5.92, 23.77], [-4.43, 7.4, 23.69], [-5.92, 8.88, 6.95], [-4.44, 10.36, 6.93], [-4.44, 10.36, 9.04], [-5.92, 8.88, 9.05], [-5.92, 8.88, 11.13], [-4.44, 10.36, 11.15], [-7.4, 7.4, 13.23], [-8.88, 8.88, 13.23], [-5.92, 8.88, 15.32], [-7.4, 7.4, 15.32], [-4.44, 10.36, 17.41], [-5.92, 5.92, 17.41], [-5.91, 8.87, 19.53], [-7.39, 7.4, 19.48], [-7.39, 7.39, 21.63], [-5.91, 8.88, 21.57], [-5.92, 8.89, 23.77], [-7.4, 7.41, 23.67], [-0.0, 5.92, 6.95], [-1.48, 4.44, 6.93], [-1.48, 4.44, 9.04], [-0.0, 5.92, 9.05], [-0.0, 5.92, 11.13], [-1.48, 4.44, 11.15], [-1.48, 4.44, 13.23], [-2.96, 5.92, 13.23], [-2.96, 2.96, 15.32], [-1.48, 4.44, 15.32], [-1.48, 4.44, 17.41], [-0.0, 2.96, 17.41], [-2.96, 2.96, 19.54], [-1.47, 4.44, 19.49], [-1.48, 4.44, 21.65], [-2.95, 2.95, 21.6], [-2.95, 2.96, 23.83], [-1.46, 4.43, 23.72], [-2.96, 5.92, 6.95], [-1.48, 7.4, 6.93], [-1.48, 7.4, 9.04], [-2.96, 5.92, 9.05], [-2.96, 5.92, 11.13], [-1.48, 7.4, 11.15], [-1.48, 7.4, 13.23], [-2.96, 8.88, 13.23], [-2.96, 5.92, 15.32], [-1.48, 7.4, 15.32], [-1.48, 7.4, 17.41], [-0.0, 5.92, 17.41], [-2.96, 5.92, 19.53], [-4.43, 4.44, 19.49], [-4.43, 4.44, 21.64], [-2.95, 5.91, 21.59], [-2.96, 5.92, 23.71], [-4.42, 4.43, 23.68], [2.96, 2.96, 6.95], [1.48, 1.48, 6.93], [1.48, 1.48, 9.04], [2.96, 2.96, 9.05], [2.96, 2.96, 11.13], [1.48, 1.48, 11.15], [1.48, 1.48, 13.23], [0.0, 2.96, 13.23], [0.0, 0.0, 15.32], [1.48, 1.48, 15.32], [1.48, 1.48, 17.41], [-8.88, 11.84, 17.41], [-0.0, 0.0, 19.52], [1.48, 1.48, 19.48], [1.48, 1.48, 21.61], [0.0, 0.0, 21.58], [-11.83, 11.83, 23.7], [-10.35, 13.31, 23.71], [-0.0, 2.96, 6.95], [1.48, 4.44, 6.93], [1.48, 4.44, 9.04], [-0.0, 2.96, 9.05], [-0.0, 2.96, 11.13], [1.48, 4.44, 11.15], [-1.48, 1.48, 13.23], [-2.96, 2.96, 13.23], [-0.0, 2.96, 15.32], [-1.48, 1.48, 15.32], [-1.48, 1.48, 17.41], [-0.0, 0.0, 17.41], [-0.0, 2.96, 19.53], [-1.48, 1.48, 19.49], [-1.49, 1.49, 21.63], [0.01, 2.96, 21.59], [0.01, 2.95, 23.7], [-1.45, 1.46, 23.71], [-3.58, 3.82, 50.67], [-4.31, 7.52, 49.55], [-2.46, 5.68, 49.09], [-6.82, 10.04, 49.08], [-9.46, 9.72, 48.69], [-6.33, 6.56, 47.8], [-9.71, 12.94, 47.77], [-0.84, 1.08, 47.18], [-4.64, 4.89, 46.78], [-0.59, 3.81, 46.5], [-9.24, 9.5, 46.1], [-5.26, 8.48, 45.65], [-9.05, 12.26, 45.38], [-0.15, 0.42, 44.78], [-3.52, 6.77, 44.78], [-0.32, 3.54, 43.84], [-3.02, 3.28, 43.73], [-7.37, 7.6, 43.38], [-5.49, 5.74, 42.99], [-9.61, 9.87, 42.73], [-5.96, 9.17, 41.65], [-10.09, 13.3, 41.4], [-8.21, 11.43, 41.01], [-0.71, 3.92, 40.65], [-3.42, 3.66, 40.54], [-0.24, 0.43, 39.61], [-3.59, 6.79, 39.6], [-6.58, 6.78, 39.01], [-10.35, 10.59, 38.67], [-6.34, 9.54, 38.29], [-3.14, 3.41, 37.9], [0.85, 2.36, 37.52], [-2.92, 6.15, 37.18], [-5.89, 6.16, 36.59], [-9.26, 12.51, 36.58], [-6.06, 9.28, 35.64], [-8.76, 9.02, 35.53], [-1.27, 1.51, 35.18], [-11.23, 11.47, 34.79], [-3.52, 3.77, 34.54], [0.13, 3.07, 33.45], [-3.99, 7.2, 33.2], [-2.11, 5.33, 32.82], [-6.45, 9.66, 32.46], [-9.16, 9.4, 32.35], [-5.98, 6.17, 31.42], [-9.62, 12.71, 31.17], [-0.7, 0.72, 30.55], [-4.27, 4.51, 30.34], [-0.49, 3.57, 29.76], [-9.13, 9.28, 29.62], [-4.87, 8.09, 29.52], [-8.89, 11.95, 28.81], [0.01, 0.11, 28.13], [-3.08, 6.66, 28.29], [-0.24, 3.33, 27.21], [-2.91, 3.01, 26.78], [-7.27, 7.49, 27.72], [-5.5, 5.8, 26.63], [-6.52, 9.72, 26.41]], "relaxed_positions_A": [[-5.92, 11.84, 6.95], [-7.4, 10.36, 6.93], [-7.4, 10.36, 9.04], [-5.92, 11.84, 9.05], [-5.92, 11.84, 11.13], [-7.4, 10.36, 11.15], [-7.4, 10.36, 13.23], [-8.88, 11.84, 13.23], [-8.88, 8.88, 15.32], [-7.4, 10.36, 15.32], [-7.4, 10.36, 17.41], [-5.92, 8.88, 17.41], [-8.88, 8.88, 19.51], [-7.4, 10.36, 19.5], [-7.4, 10.36, 21.59], [-8.88, 8.88, 21.58], [-5.92, 11.84, 23.66], [-7.42, 10.38, 23.65], [-8.88, 11.84, 6.95], [-7.4, 13.32, 6.93], [-7.4, 13.32, 9.04], [-8.88, 11.84, 9.05], [-8.88, 11.84, 11.13], [-7.4, 13.32, 11.15], [-10.36, 10.36, 13.23], [2.96, 2.96, 13.23], [-8.88, 11.84, 15.32], [-10.36, 10.36, 15.32], [-7.4, 13.32, 17.41], [-5.92, 11.84, 17.41], [-8.88, 11.84, 19.51], [-10.36, 10.36, 19.51], [-10.36, 10.36, 21.6], [-8.89, 11.85, 21.6], [-8.88, 11.83, 23.68], [-10.36, 10.36, 23.74], [-2.96, 8.88, 6.95], [-4.44, 7.4, 6.93], [-4.44, 7.4, 9.04], [-2.96, 8.88, 9.05], [-2.96, 8.88, 11.13], [-4.44, 7.4, 11.15], [-4.44, 7.4, 13.23], [-5.92, 8.88, 13.23], [-5.92, 5.92, 15.32], [-4.44, 7.4, 15.32], [-4.44, 7.4, 17.41], [-2.96, 5.92, 17.41], [-5.91, 5.92, 19.52], [-4.43, 7.39, 19.51], [-4.44, 7.4, 21.62], [-5.91, 5.91, 21.61], [-5.92, 5.92, 23.72], [-4.43, 7.4, 23.73], [-5.92, 8.88, 6.95], [-4.44, 10.36, 6.93], [-4.44, 10.36, 9.04], [-5.92, 8.88, 9.05], [-5.92, 8.88, 11.13], [-4.44, 10.36, 11.15], [-7.4, 7.4, 13.23], [-8.88, 8.88, 13.23], [-5.92, 8.88, 15.32], [-7.4, 7.4, 15.32], [-4.44, 10.36, 17.41], [-5.92, 5.92, 17.41], [-5.91, 8.87, 19.51], [-7.39, 7.4, 19.51], [-7.39, 7.4, 21.62], [-5.91, 8.88, 21.6], [-5.92, 8.88, 23.72], [-7.4, 7.41, 23.71], [-0.0, 5.92, 6.95], [-1.48, 4.44, 6.93], [-1.48, 4.44, 9.04], [-0.0, 5.92, 9.05], [-0.0, 5.92, 11.13], [-1.48, 4.44, 11.15], [-1.48, 4.44, 13.23], [-2.96, 5.92, 13.23], [-2.96, 2.96, 15.32], [-1.48, 4.44, 15.32], [-1.48, 4.44, 17.41], [0.0, 2.96, 17.41], [-2.96, 2.96, 19.52], [-1.48, 4.44, 19.52], [-1.48, 4.44, 21.64], [-2.95, 2.95, 21.64], [-2.96, 2.96, 23.77], [-1.46, 4.43, 23.78], [-2.96, 5.92, 6.95], [-1.48, 7.4, 6.93], [-1.48, 7.4, 9.04], [-2.96, 5.92, 9.05], [-2.96, 5.92, 11.13], [-1.48, 7.4, 11.15], [-1.48, 7.4, 13.23], [-2.96, 8.88, 13.23], [-2.96, 5.92, 15.32], [-1.48, 7.4, 15.32], [-1.48, 7.4, 17.41], [0.0, 5.92, 17.41], [-2.96, 5.92, 19.52], [-4.43, 4.43, 19.52], [-4.43, 4.43, 21.63], [-2.95, 5.91, 21.62], [-2.96, 5.92, 23.7], [-4.43, 4.43, 23.73], [2.96, 2.96, 6.95], [1.48, 1.48, 6.93], [1.48, 1.48, 9.04], [2.96, 2.96, 9.05], [2.96, 2.96, 11.13], [1.48, 1.48, 11.15], [1.48, 1.48, 13.23], [0.0, 2.96, 13.23], [0.0, 0.0, 15.32], [1.48, 1.48, 15.32], [1.48, 1.48, 17.41], [-8.88, 11.84, 17.41], [-0.0, 0.0, 19.51], [1.48, 1.48, 19.51], [1.48, 1.48, 21.61], [-0.0, 0.0, 21.62], [-11.83, 11.83, 23.7], [-10.35, 13.31, 23.75], [-0.0, 2.96, 6.95], [1.48, 4.44, 6.93], [1.48, 4.44, 9.04], [-0.0, 2.96, 9.05], [-0.0, 2.96, 11.13], [1.48, 4.44, 11.15], [-1.48, 1.48, 13.23], [-2.96, 2.96, 13.23], [0.0, 2.96, 15.32], [-1.48, 1.48, 15.32], [-1.48, 1.48, 17.41], [0.0, 0.0, 17.41], [-0.0, 2.96, 19.52], [-1.48, 1.48, 19.52], [-1.48, 1.48, 21.63], [0.0, 2.96, 21.62], [0.01, 2.95, 23.69], [-1.46, 1.46, 23.77], [-3.62, 3.83, 50.7], [-4.35, 7.53, 49.59], [-2.5, 5.69, 49.12], [-6.86, 10.05, 49.11], [-9.5, 9.73, 48.72], [-6.37, 6.57, 47.84], [-9.75, 12.94, 47.8], [-0.88, 1.09, 47.22], [-4.68, 4.9, 46.81], [-0.64, 3.82, 46.53], [-9.28, 9.51, 46.14], [-5.31, 8.49, 45.68], [-9.09, 12.26, 45.41], [-0.19, 0.42, 44.82], [-3.57, 6.78, 44.81], [-0.37, 3.55, 43.87], [-3.07, 3.29, 43.76], [-7.41, 7.61, 43.41], [-5.53, 5.74, 43.02], [-9.65, 9.88, 42.77], [-6.01, 9.18, 41.68], [-10.13, 13.31, 41.43], [-8.25, 11.44, 41.05], [-0.75, 3.93, 40.69], [-3.46, 3.67, 40.58], [-0.28, 0.44, 39.65], [-3.63, 6.8, 39.63], [-6.62, 6.79, 39.04], [-10.39, 10.6, 38.71], [-6.38, 9.54, 38.32], [-3.18, 3.42, 37.93], [0.81, 2.37, 37.55], [-2.96, 6.15, 37.21], [-5.93, 6.16, 36.62], [-9.31, 12.52, 36.62], [-6.1, 9.29, 35.68], [-8.81, 9.03, 35.56], [-1.31, 1.52, 35.21], [-11.27, 11.48, 34.83], [-3.56, 3.78, 34.57], [0.09, 3.08, 33.49], [-4.04, 7.21, 33.23], [-2.16, 5.34, 32.85], [-6.49, 9.67, 32.49], [-9.2, 9.41, 32.38], [-6.02, 6.18, 31.45], [-9.59, 12.69, 31.25], [-0.69, 0.75, 30.59], [-4.3, 4.5, 30.46], [-0.47, 3.55, 29.8], [-9.1, 9.25, 29.71], [-4.9, 8.09, 29.58], [-8.87, 11.94, 28.89], [0.06, 0.07, 28.21], [-3.13, 6.67, 28.32], [-0.3, 3.38, 27.2], [-2.97, 3.07, 26.89], [-7.28, 7.51, 27.73], [-5.48, 5.8, 26.68], [-6.54, 9.72, 26.4]], "largest_force_eV_per_A": 0.048}, "notes_on_the_results": {"warnings": ["The joined cell has rearranged, moving an atom of Se in Sb₂Se₃ by 1.7 Å, and another search could end elsewhere."]}, "run_times": ["structure search with the learned potential PET-MAD and D3 (204 atoms): 442 s on 16 vCPUs (AMD EPYC).", "r²SCAN+rVV10 potentials and edges of a bulk crystal in our DFT code, 2 runs (2 to 20 atoms): 6 to 27 s each on 16 vCPUs (AMD EPYC, Intel Xeon).", "HSE06 band edges of a bulk crystal in our DFT code, 2 runs (2 to 20 atoms): 4 to 43 s each on 16 vCPUs (AMD EPYC).", "r²SCAN+rVV10 relaxation of a slab in our DFT code, 3 runs (60 to 204 atoms): 108 to 1,549 s each on 16 vCPUs (AMD EPYC, Intel Xeon).", "r²SCAN+rVV10 single point of a slab in our DFT code, 3 runs (60 to 204 atoms): 46 to 521 s each on 16 vCPUs (AMD EPYC)."]}